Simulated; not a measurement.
{"property": "nucleation of a metal on a surface: a small cluster, flat against heaped", "metal": "Bi", "atoms": 3, "substrate": "bare ZrN(100)", "series": ["Bi clusters on bare ZrN(100), by the number of atoms", "Clusters of 3 atoms on bare ZrN(100), by the metal", "Clusters of 3 Bi atoms, by the substrate"], "slab": "The slab was cut from the bulk crystal, with 4 atomic layers. The lowest 2 are held at the bulk's places. Its cell has 104 atoms. ", "method": "Plane-wave PAW DFT, with a dipole correction, a 3×3 k-mesh and 0.15 eV of Gaussian smearing, from which the energies are extrapolated to none. r²SCAN+rVV10 (cutoff 510 eV) chose the structures. RPBE (510 eV) and PBEsol (510 eV) relaxed those again wherever they give a value, with no wider search. All are on r²SCAN+rVV10's lattice. In the DFT code each final energy had a search for lower electronic states with collinear spins, which doesn't try every magnetic order. There is no spin–orbit, zero-point or thermal term, and no vibrations were calculated. The free atom is in each method's lowest state, which needn't be the real atom's.", "search": "The learned potentials PET-MAD-S v1.6.0 and PET-OMat-S v1.0.0 (with D3) and a third one relaxed 370 random, grown and altered starts, and any that split or came within 4.3 Å of its periodic image was dropped. r²SCAN+rVV10 at 450 eV on a 2×2 k-mesh shifted off Γ began to relax 15 of their low structures, and went on with 8, of which 4 had the full settings. A potential also chose some of the relaxations' steps, but every structure here ends on DFT's own forces (at most 0.06 eV/Å, or 0.08 in the other relaxed methods).", "definitions": "A cluster is heaped if an atom sits on top of others, or stands over 1.2 Å above one and clearly further from the slab, so an upright one counts. Any other is called flat, and can be tilted, puckered or even three-dimensional. Either may be a saddle. One under which a bond of the slab has parted counts apart, as reacted. Reactions, alloying and defects weren't searched for. But for their difference, the energies are of the lower of flat and heaped, and a positive binding is a gain.", "known_errors": "This method missed our own marks against measurements. In r²SCAN+rVV10, dimers' binding on metals had a median error of 47% (0.09 eV; always guessing the measured median gives 34%), too strong in 6 of 14, with the right sign in 10 of 11 changes over 0.1 eV. Lone atoms' binding, nearly all on metals, had a median error of 26% (0.53 eV; always guessing the measured median gives 15%), too strong in 21 of 26, with the right sign in 48 of 62 changes over 0.1 eV. Whether the flat cluster of six is the lower gave the observed wetting in 50 of 59 pairs, and wrongly said 'wets' in 9 and 'does not wet' in 0, while guessing that metals alone are wetted gets 50. No nitride, silica or passivated face was among these. A search of twice the effort from another seed, on 25 random pairs of this sort, ended over 0.1 eV lower for 8 of 129 structures and as much higher for 1 (by at most 1.2 eV, or 11% of that one's binding against free atoms). It found 6 forms that the first hadn't, and missed 3. With a denser mesh (and a metal one layer thicker) or a wider sheet, the binding per atom of 12 clusters of four against free atoms moved by at most 0.09 eV (2%). Heaped less flat moved by at most 0.11 eV (10% of its mean size), but for one case whose new search missed the lowest heap, by 2.0 eV.", "doubts": ["Some of these results are doubtful; see the notes after them."], "energies_eV": {"heaped less flat, for the whole cluster (positive if flat is lower)": {"r²SCAN+rVV10": 1.24, "RPBE": 1.04, "PBEsol": 1.12}, "binding per atom, against lone adatoms": {"r²SCAN+rVV10": -0.08, "RPBE": 0.16, "PBEsol": -0.06}, "binding of the last atom, against a lone adatom": {"r²SCAN+rVV10": 0.08, "RPBE": 0.5, "PBEsol": 0.29}, "binding per atom, against free atoms": {"r²SCAN+rVV10": 2.91, "RPBE": 2.34, "PBEsol": 3.03}}, "agreement_on_the_sign": {"heaped less flat, for the whole cluster (positive if flat is lower)": "all 3 methods agree", "binding per atom, against lone adatoms": "the methods disagree"}, "structures_in_r²SCAN+rVV10": {"surface_cell_ang": [[11.67, 0.0], [0.0, 11.67]], "flat": {"shape": "planar", "raised_atoms": 0, "distances_between_neighbours_ang": [2.99, 3.02, 3.03], "each_atom's_nearest_in_the_slab_ang": ["Zr 3.14, N 3.60", "Zr 3.15, N 3.61", "Zr 3.17, Zr 3.20, N 3.27, N 3.53"], "heights_over_the_clean_slab's_highest_atom_but_H_ang": [3.01, 3.03, 2.79], "largest_move_of_a_slab_atom_but_H_ang": 0.2, "bader_charge_e": -1.23, "atoms'_Hirshfeld_moments_muB": [0.0, 0.0, 0.0], "moment_of_the_cell_muB": 0.0, "work_function_eV": 3.8, "binding_within_the_cluster_lifted_off_and_frozen_eV": 4.25, "binding_of_that_frozen_cluster_to_the_slab_eV": 4.49, "distance_to_its_periodic_image_ang": 8.7, "atoms_from_its_middle_ang": ["Bi 0.15 1.73 0.07", "Bi -1.57 -0.72 0.09", "Bi 1.43 -1.01 -0.16"], "nearest_slab_atoms_ang": ["Zr -0.58 2.32 -2.93", "Zr -2.37 -0.37 -2.93", "Zr 0.30 -2.13 -2.90", "Zr 2.07 0.53 -2.89", "N 2.63 -1.76 -3.10", "N -0.14 0.09 -3.12", "N 1.70 2.79 -3.04"]}, "heaped": {"shape": "planar", "raised_atoms": 1, "distances_between_neighbours_ang": [2.91, 3.02, 3.16], "each_atom's_nearest_in_the_slab_ang": ["N 5.41", "N 3.00, Zr 3.23, Zr 3.23", "N 3.00, Zr 3.20, Zr 3.20"], "heights_over_the_clean_slab's_highest_atom_but_H_ang": [5.17, 2.64, 2.68], "largest_move_of_a_slab_atom_but_H_ang": 0.22, "bader_charge_e": -1.04, "atoms'_Hirshfeld_moments_muB": [-0.9, 0.0, 0.0], "moment_of_the_cell_muB": -1.1, "work_function_eV": 3.52, "binding_within_the_cluster_lifted_off_and_frozen_eV": 4.27, "binding_of_that_frozen_cluster_to_the_slab_eV": 3.23, "distance_to_its_periodic_image_ang": 9.2, "atoms_from_its_middle_ang": ["Bi 0.07 -0.06 1.67", "Bi 1.28 -0.84 -0.86", "Bi -1.35 0.91 -0.81"], "nearest_slab_atoms_ang": ["N 0.53 -0.34 -3.71", "N -2.18 1.47 -3.64", "Zr -1.69 -0.80 -3.49", "Zr 0.10 1.89 -3.49", "Zr 0.98 -2.60 -3.55", "Zr 2.79 0.12 -3.55"]}}, "lone_adatom": {"binding_against_the_free_atom_eV": {"r²SCAN+rVV10": 2.99, "RPBE": 2.18, "PBEsol": 3.09}, "in_r²SCAN+rVV10": {"each_atom's_nearest_in_the_slab_ang": ["N 2.30"], "heights_over_the_clean_slab's_highest_atom_but_H_ang": [2.14], "largest_move_of_a_slab_atom_but_H_ang": 0.16, "bader_charge_e": -0.51, "atoms'_Hirshfeld_moments_muB": [0.0], "moment_of_the_cell_muB": 0.0, "work_function_eV": 2.71}}, "free_atom's_unpaired_electrons": {"r²SCAN+rVV10": 3.0, "RPBE": 3.0, "PBEsol": 3.0}, "clean_slab_in_r²SCAN+rVV10": {"work_function_eV": 2.29}, "other_runs": "Those of the lone adatom, the clean slab and the other references are in this pair's record of two atoms, and each smaller cluster's in its own.", "notes_on_the_results": {"doubts": ["The program questioned the state or energy of the heaped cluster in r²SCAN+rVV10 (density_in_vacuum), the heaped cluster in RPBE (density_in_vacuum) and the heaped cluster in PBEsol (density_in_vacuum)."]}, "run_times": ["relaxations with a learned potential, and not DFT, 4 runs (107 atoms): 1 to 13 s each on one shared H100.", "search for a cluster's structures on the learned potential PET-MAD-S v1.6.0 (107 atoms): 572 s on 8 vCPUs (AMD EPYC).", "search for a cluster's structures on the learned potential PET-OMat-S v1.0.0 (107 atoms): 578 s on 8 vCPUs (AMD EPYC).", "r²SCAN+rVV10 points of a first look at a cluster, in the DFT code, 6 runs (107 atoms): 109 to 224 s each on 8 vCPUs (AMD EPYC, Intel Xeon).", "r²SCAN+rVV10 points of a first look at a cluster (first steps chosen on PET-MAD-S v1.6.0, corrected to them), in the DFT code, 4 runs (107 atoms): 126 to 178 s each on 8 vCPUs (AMD EPYC, AMD EPYC 9755).", "r²SCAN+rVV10 points of a first look at a cluster (first steps chosen on PET-OMat-S v1.0.0, corrected to them), in the DFT code, 5 runs (107 atoms): 124 to 332 s each on 8 vCPUs (AMD EPYC, AMD EPYC 9755, Intel Xeon).", "r²SCAN+rVV10 points that relax a cluster (first steps chosen on PET-OMat-S v1.0.0, corrected to them), in the DFT code, 2 runs (107 atoms): 302 to 355 s each on 8 vCPUs (AMD EPYC).", "r²SCAN+rVV10 points that relax a cluster, with the search for lower states (first steps chosen on PET-OMat-S v1.0.0, corrected to them), in the DFT code, 2 runs (107 atoms): 868 to 1,912 s each on 32 vCPUs (AMD EPYC).", "r²SCAN+rVV10 points that relax a cluster, with the search for lower states, in the DFT code (107 atoms): 3,589 s on 32 vCPUs (AMD EPYC).", "r²SCAN+rVV10 points that relax a cluster (first steps chosen on PET-MAD-S v1.6.0, corrected to them), in the DFT code (107 atoms): 186 s on 8 vCPUs (AMD EPYC).", "r²SCAN+rVV10 points that relax a cluster, with the search for lower states (first steps chosen on PET-MAD-S v1.6.0, corrected to them), in the DFT code (107 atoms): 1,449 s on 32 vCPUs (AMD EPYC).", "RPBE points that relax a cluster, with the search for lower states (first steps chosen on PET-OMat-S v1.0.0, corrected to them), in the DFT code (107 atoms): 359 s on 32 vCPUs (AMD EPYC).", "PBEsol points that relax a cluster, with the search for lower states (first steps chosen on PET-OMat-S v1.0.0, corrected to them), in the DFT code (107 atoms): 344 s on 32 vCPUs (AMD EPYC).", "r²SCAN+rVV10 single points of a cluster lifted off its slab, with the search for lower states, in the DFT code, 2 runs (3 atoms): 119 to 128 s each on 8 vCPUs (AMD EPYC 9755).", "RPBE points that relax a cluster, with the search for lower states (first steps chosen on PET-MAD-S v1.6.0, corrected to them), in the DFT code (107 atoms): 312 s on 32 vCPUs (AMD EPYC).", "PBEsol points that relax a cluster, with the search for lower states (first steps chosen on PET-MAD-S v1.6.0, corrected to them), in the DFT code (107 atoms): 1,100 s on 32 vCPUs (Intel Xeon)."]}